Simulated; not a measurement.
{"formula": "YMoGe3", "space_group": "P6_3/mmc", "property": "plasma frequency and Fermi velocity", "method": {"name": "r²SCAN", "program": "The DFT code and BoltzTraP2 26.3.1", "known_error": "In our tests on 28 metals, its plasma frequencies missed the measured ones by 13% in the median and were mostly too high, most of all in the magnets Fe and FeSn, at 1.7 and 2.6 times the measured."}, "notes": ["BoltzTraP2 interpolated the bands from 112 irreducible k-points. The sums over the Fermi surface are at 300 K, without spin–orbit coupling. The plasma frequency is Drude's, unscreened. All electrons are taken to have one mean free path λ, which isn't calculated. Correlations that make electrons heavier are left out."], "values": {"plasma_frequency_eV": 2.92, "rms_fermi_velocity_1e5_m_per_s": 4.64, "resistivity_times_mean_free_path_1e-16_ohm_m2": 28.1, "lowest_plasma_frequency_eV": 2.24, "highest_plasma_frequency_eV": 3.93, "resistivity_times_mean_free_path_along_best_axis_1e-16_ohm_m2": 14.8, "resistivity_times_mean_free_path_along_worst_axis_1e-16_ohm_m2": 51.0}, "structure": {"cell": {"a": 6.206, "c": 5.667}, "sites": [["Y", "2c", "1/3", "2/3", 0.25], ["Mo", "2a", 0, 0, 0], ["Ge", "6h", 0.8002, 0.6004, 0.25]], "relaxed_in": "r²SCAN", "starting_structure": "a guess, made by putting other elements into a structure that a learned potential had relaxed, and scaling its cell"}, "ground_state": {"method": "r²SCAN", "program": "dft", "energy_above_hull_meV_per_atom": 135, "magnetic_order": "none"}, "notes_on_the_results": {"notes": ["The plasma frequency is 2.24 eV in the ab plane and 3.93 along c, with a root mean square of 2.92. On their own k-mesh, these sums have 0.29 states per eV and atom at the Fermi level.", "The resistivity times λ is 51.0 × 10⁻¹⁶ Ω m² in the ab plane and 14.8 along c, with a harmonic mean of 28.1."]}, "run_times": {"this_property": ["r²SCAN single point with band energies (10 atoms, 7×7×7 k-mesh, bands at 50 k-points): 17 s on 4 vCPUs (AMD EPYC).", "r²SCAN single point with band energies, 2 runs (10 atoms, 7×7×7 k-mesh): 5 s (bands at 112 k-points) and 20 s (bands at 320 k-points) on 16 vCPUs (AMD EPYC).", "BoltzTraP2, band interpolation and Boltzmann transport, 2 runs (10 atoms, 6 bands): 5 s (50 irreducible k-points) and 5 s (112 irreducible k-points) on 4 vCPUs (AMD EPYC).", "Together these used 8.5 vCPU-minutes."]}}